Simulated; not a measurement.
{"material": "I4/mmm TiAl₃(101) on P-4m2 HgCdTe₂(001) [zincblende (100)]", "family": "metals on semiconductors and insulators", "design": {"substrate": "HgCdTe2", "film": "TiAl3", "fit": 1}, "method": "One abrupt interface between two stoichiometric slabs in vacuum, at 0 K, with the film strained to the substrate. Indices are on the axes of each space group's standard setting. Each crystal was relaxed beforehand in r²SCAN+rVV10 in VASP. The learned potential PET-MAD ranked its faces and endings, and with D3 chose the arrangement, and but for magnetic metals and some other magnets set the film's thinning and inner displacements and each slab's far face, which DFT holds as they are. r²SCAN+rVV10 in our DFT code (PAW, 480 eV, dipole correction) relaxed up to 6 Å on each side of the interface, and the same atoms of each slab alone, for up to three pairs of endings. The values are those of the pair with the highest work of separation less the cost of its two cuts, which is the potential's less what the bare slabs gain in DFT. Band edges are those of the unstrained bulk crystals in HSE06, plus any spin–orbit shift from r²SCAN in VASP, lined up by the atoms' potentials in each slab's middle, and followed to the interface along any field there.", "check_against_measurements": {"summary": "The barriers were compared with published measurements on 249 pairs, whatever face was measured and with a pair's two barriers related by its measured gap, and were 0.45 eV off for electrons and 0.53 for holes (root mean square), with the largest misses on wide gaps. Their differences between two substrates under one metal beat predicting none, though for electrons only narrowly without the gaps of over 5 eV, but those between two metals on one substrate didn't: they were 0.44 eV off against 0.38, though 70% of those measured at 0.2 eV or more had the right sign. The works were compared with those of 62 pairs, mostly from liquid drops on ceramics or glass and then raised by 28% (the median by which the solid metals' calculated surface energies exceed their liquids' measured surface tensions), and were 0.76 J/m² too high on average, most of all on nitrides, SiC and diamond, and their differences were worse than predicting none (1.04 against 0.54 J/m²). The dipole is unchecked. Where two metals' barriers were calculated to differ by 0.65 eV or more, the measured difference was typically a third of that, so a ranking of metals is the calculation's, and may not hold in real contacts. The 25 electron barriers that were calculated at 0.6 eV or less, with 1.5 eV or more for holes, were 0.5 eV too low on average. About a fifth of the library was added after this comparison: most of its magnets, ordered alloys and semimetals, every crystal of over 24 atoms, and those with Pr, Nd or a noble gas. Eleven electron barriers with those metals, seven of them Cr's, were then 0.77 eV off, or 0.43 without Cr on BN, which was 2.2 eV too low. Three more were stopped unfinished.", "properties": {"electron barrier": {"bar": "missed, with an error in a change of substrate of 0.63 eV, against a bar of 0.40 and 1.31 for predicting no change", "least_change_taken_as_resolved": "0.65 eV"}, "hole barrier": {"bar": "missed, with an error in a change of substrate of 0.80 eV, against a bar of 0.40 and 1.71 for predicting no change", "least_change_taken_as_resolved": "0.8 eV"}}, "failed": {"a barrier's change between two metals on one substrate": "an error of 0.44 eV, against a bar of 0.40 and 0.38 for predicting no change", "work of separation": "an error in a change of 1.04 J/m², against a bar of 0.45 and 0.54 for predicting no change"}}, "warnings": ["Spin–orbit coupling may close or invert HgCdTe₂'s gap, which these edges don't allow for, so they may be out by a few tenths of an eV.", "Under this face, HgCdTe₂'s ordered cell has planes with unlike shares of Hg and Cd, where a random alloy's are alike. So its bare levels and the values belong to this ordering and ending, and needn't be the alloy's.", "HgCdTe₂ is a small ordered cell, which stands for a crystal whose mixed atoms are usually disordered. Its gap and band edges may differ from a random one's by a few tenths of an eV.", "Nothing tests how far the two crystals would react in time, or whether this interface could be grown. Other faces, endings or oxygen contents can give very different values."], "caution": "Some of these results are doubtful; see the notes after them.", "substrate": {"formula": "HgCdTe2", "space_group": "P-4m2", "lattice_lengths_A": [4.609, 4.609, 6.555], "face": "(001)", "cells_in_the_ending": 2, "outer_planes_before_relaxing": "Hg, Te₂ at 1.6 Å", "on_the_relaxed_bare_face": "each element's outermost atom lies at a depth of 0.0 Å for Hg, 0.1 Å for Te and 1.8 Å for Cd", "hse06_gap_eV": 0.43, "r2scan_rvv10_gap_without_spin_orbit_coupling_eV": 0.29, "spin_orbit_coupling_included": true, "bare_ionisation_energy_eV": 5.08, "bare_electron_affinity_eV": 4.64}, "film": {"formula": "TiAl3", "space_group": "I4/mmm", "lattice_lengths_A": [3.816, 3.816, 8.548], "face": "(101)", "cells_in_the_ending": 1, "outer_planes_before_relaxing": "Al, Ti at 0.9 Å, Al at 1.7 Å, Al at 2.6 Å", "on_the_relaxed_bare_face": "each element's outermost atom lies at a depth of 0.0 Å for Al and 0.7 Å for Ti", "note": "The lattice lengths are the unstrained crystal's, and the bare levels the strained film's.", "bare_work_function_eV": 4.46}, "fit": "7 cells of TiAl₃(101) on 6 of HgCdTe₂(001), with [10-1] along [010], in 127.5 Å² and 208 atoms; the film is strained by +3.5% and −1.5% in the plane and −0.7% along its normal", "values": {"electron_barrier_eV": -0.29, "hole_barrier_eV": 0.72, "work_of_separation_J_per_m2": 1.44, "shortest_distance_across_A": 2.6, "interface_dipole_eV": 0.1}, "standard_errors": {"electron_barrier_eV": 0.29, "hole_barrier_eV": 0.29, "interface_dipole_eV": 0.29}, "definitions": {"electron_barrier_eV": "The substrate's conduction edge less the Fermi level.", "hole_barrier_eV": "The Fermi level less the substrate's valence edge.", "work_of_separation_J_per_m2": "The energy to part the interface into two relaxed slabs, with the film still strained.", "shortest_distance_across_A": "The shortest distance between an atom of the substrate and one of the film.", "interface_dipole_eV": "How far joining raises the film's levels against the substrate's, from where a common vacuum level puts them.", "standard_errors": "Rough allowances for tied endings, a field in a slab, charge in r²SCAN's bands or a semimetal's gap on the k-mesh. They aren't statistical, and leave out the method's own error."}, "search": ["the learned potential PET-MAD, with D3's dispersion, relaxed 32 placings of 2 pairs of endings, and has a work of separation of 1.49 J/m² for this one", "HgCdTe₂(001) is made neutral by a partly filled outer plane, and ends, before relaxing and in 2 cells of its face, in Hg, Te₂ at 1.6 Å", "TiAl₃ ends, before relaxing and in one cell of its face, in Al, Ti at 0.9 Å, Al at 1.7 Å, Al at 2.6 Å", "HgCdTe₂'s indices are on its ordered cell's axes, and its (001) is the (100) face of its parent zincblende"], "other_endings": ["in the same DFT with TiAl₃ ending in Al, Al at 0.9 Å, Ti at 1.7 Å, Al at 2.6 Å, which ranks 0.66 J/m² behind: electron barrier −0.20 eV, hole barrier 0.63 eV, dipole −0.30 eV and work of separation 0.79 J/m², with a bare work function of 4.15 eV for TiAl₃ and Al–Te nearest across (its joined cell's furthest atom, of Hg, moved 2.01 Å; less sure, for charge in r²SCAN's own bands, a negative barrier, a rearranged joined cell and a rearranged bare slab)"], "bonding": "shortest distance across 2.60 Å (Al–Te, the film's atom first); contacts within 1.17 times their covalent radii and 0.7 Å of both atoms' shortest: Al–Te 6.3 per nm² at 2.60–2.97 Å, Ti–Te 6.3 per nm² at 2.64–3.16 Å, Al–Hg 5.5 per nm² at 2.64–2.93 Å, Ti–Hg 3.9 per nm² at 2.76–3.16 Å", "structure": {"cell_A": [[0.0, 9.218, 0.0], [-13.827, -4.609, 0.0], [0.0, 0.0, 51.2]], "symbols": "Hg Te Te Cd Cd Te Te Hg Hg Te Te Cd Cd Te Te Hg Hg Te Te Cd Cd Te Te Hg Hg Te Te Cd Cd Te Te Hg Hg Te Te Cd Cd Te Te Hg Hg Te Te Cd Cd Te Te Hg Hg Te Te Cd Cd Te Te Hg Hg Te Te Cd Cd Te Te Hg Hg Te Te Cd Cd Te Te Hg Hg Te Te Cd Cd Te Te Hg Hg Te Te Cd Cd Te Te Hg Hg Te Te Cd Cd Te Te Hg Al Al Ti Al Al Al Ti Al Al Al Ti Al Al Al Ti Al Al Al Ti Al Al Al Ti Al Al Al Ti Al Al Al Ti Al Al Al Ti Al Al Al Ti Al Al Al Ti Al Al Al Ti Al Al Al Ti Al Al Al Ti Al Al Al Ti Al Al Al Ti Al Al Al Ti Al Al Al Ti Al Al Al Ti Al Al Al Ti Al Al Al Ti Al Al Al Ti Al Al Al Ti Al Al Al Ti Al Al Al Ti Al Al Al Ti Al Al Al Ti Al Al Al Ti Al", "substrate_atoms": 96, "positions_from_the_learned_potential_A": [[-9.22, 0.0, 6.78], [-9.22, -2.63, 6.89], [-9.22, 2.63, 6.9], [-6.91, 2.3, 8.59], [-6.92, 6.9, 8.59], [-6.9, 4.6, 10.23], [-11.53, 4.6, 10.23], [-9.22, -0.0, 11.87], [-9.22, 4.61, 11.87], [-9.22, -2.3, 13.52], [-9.22, 2.3, 13.52], [-6.91, 2.3, 15.15], [-6.91, 6.91, 15.15], [-6.91, 4.61, 16.78], [-11.52, 4.61, 16.78], [-9.22, -0.0, 18.43], [-9.22, 4.61, 18.43], [-9.22, -2.3, 20.07], [-9.22, 2.3, 20.07], [-6.91, 2.3, 21.71], [-6.91, 6.91, 21.71], [-6.91, 4.61, 23.34], [-11.52, 4.61, 23.34], [-9.22, -0.0, 24.98], [-9.22, 4.61, 24.98], [-9.46, -2.29, 26.69], [-8.99, 2.35, 26.6], [-6.78, 2.29, 28.55], [-7.13, 6.75, 28.12], [-6.26, 4.82, 30.16], [-12.04, 4.26, 29.87], [-9.78, -2.87, 30.58], [-13.83, -4.61, 6.78], [-13.82, 1.98, 6.89], [-0.0, 2.63, 6.9], [-11.52, -2.31, 8.59], [-11.52, 2.3, 8.59], [-11.51, -0.01, 10.23], [-2.32, 4.6, 10.23], [0.0, 0.0, 11.87], [0.0, 4.61, 11.87], [-0.0, 6.91, 13.52], [0.0, 2.3, 13.52], [-11.52, -2.3, 15.15], [-11.52, 2.3, 15.15], [-11.52, -0.0, 16.78], [-2.3, 4.61, 16.78], [0.0, 0.0, 18.43], [0.0, 4.61, 18.43], [-0.0, 6.91, 20.07], [0.0, 2.3, 20.07], [-11.52, -2.3, 21.71], [-11.52, 2.3, 21.71], [-11.52, -0.0, 23.34], [-2.3, 4.61, 23.34], [0.0, 0.0, 24.98], [0.0, 4.61, 24.98], [-13.75, 2.3, 26.59], [-0.03, 2.34, 26.81], [-11.68, -1.93, 28.63], [-11.33, 2.0, 28.05], [-9.25, 1.07, 30.12], [-2.15, 4.98, 30.27], [-12.46, 0.55, 30.12], [-4.61, 4.61, 6.78], [-4.61, 1.98, 6.89], [-4.61, 7.24, 6.9], [-2.3, 6.91, 8.59], [-2.31, 2.3, 8.59], [-2.29, -0.01, 10.23], [-6.93, -0.01, 10.23], [-4.61, 4.61, 11.87], [-4.61, 0.0, 11.87], [-4.61, 2.3, 13.52], [-4.61, 6.91, 13.52], [-2.3, 6.91, 15.15], [-2.3, 2.3, 15.15], [-2.3, -0.0, 16.78], [-6.91, 0.0, 16.78], [-4.61, 4.61, 18.43], [-4.61, 0.0, 18.43], [-4.61, 2.3, 20.07], [-4.61, 6.91, 20.07], [-2.3, 6.91, 21.71], [-2.3, 2.3, 21.71], [-2.3, -0.0, 23.34], [-6.91, 0.0, 23.34], [-4.61, 4.61, 24.98], [-4.61, 0.0, 24.98], [-4.59, 2.31, 26.71], [-4.7, 6.88, 26.61], [-2.32, 6.76, 27.98], [-2.32, 2.43, 28.46], [-1.87, -0.41, 29.9], [-6.01, -0.52, 29.87], [-4.08, 1.79, 30.67], [-0.09, 3.92, 44.42], [-11.95, -2.31, 43.68], [-0.09, 0.47, 42.86], [-0.09, 3.13, 41.92], [-11.95, -3.4, 41.1], [-11.95, -0.69, 40.24], [-0.09, 1.98, 39.39], [-0.09, 4.66, 38.52], [-11.94, -1.86, 37.66], [-0.09, 0.82, 36.81], [-0.1, 3.48, 35.94], [-11.95, -3.06, 35.1], [-11.98, -0.34, 34.26], [-0.03, 2.25, 33.33], [-2.11, 0.32, 32.54], [-11.96, -1.51, 31.76], [-11.95, 3.92, 44.42], [-9.97, 2.3, 43.68], [-11.95, 0.47, 42.86], [-11.95, 3.13, 41.92], [-9.97, 1.21, 41.1], [-9.97, 3.92, 40.24], [-11.94, 1.98, 39.39], [-11.94, 4.66, 38.52], [-9.97, 2.75, 37.66], [-11.96, 0.83, 36.82], [-11.95, 3.49, 35.95], [-9.99, 1.56, 35.13], [-9.95, 4.28, 34.28], [-11.9, 2.3, 33.35], [-0.17, 4.97, 32.47], [-9.91, 3.17, 31.72], [-9.97, -0.68, 44.42], [-8.0, -2.31, 43.68], [-9.97, 5.07, 42.86], [-9.97, -1.48, 41.92], [-7.99, 5.82, 41.1], [-8.0, -0.69, 40.24], [-9.97, -2.63, 39.39], [-9.97, 0.05, 38.52], [-7.99, -1.86, 37.66], [-9.97, 5.44, 36.82], [-9.97, -1.1, 35.95], [-7.98, 6.18, 35.09], [-7.98, -0.34, 34.28], [-9.98, -2.27, 33.41], [-11.89, 4.96, 32.52], [-7.93, -1.44, 31.77], [-8.0, 3.92, 44.42], [-6.02, 2.3, 43.68], [-8.0, 0.47, 42.86], [-8.0, 3.13, 41.92], [-6.02, 1.21, 41.1], [-6.02, 3.92, 40.24], [-7.99, 1.98, 39.39], [-7.99, 4.66, 38.52], [-6.02, 2.75, 37.66], [-8.0, 0.83, 36.83], [-7.99, 3.5, 35.97], [-6.03, 1.57, 35.12], [-6.02, 4.31, 34.28], [-8.05, 2.31, 33.44], [-9.96, 0.38, 32.61], [-6.12, 2.96, 31.97], [-6.02, -0.68, 44.42], [-4.05, 6.91, 43.68], [-6.02, 5.07, 42.86], [-6.02, -1.48, 41.92], [-4.04, 5.82, 41.1], [-4.04, -0.69, 40.24], [-6.02, 6.59, 39.39], [-6.02, 0.05, 38.52], [-4.04, 7.36, 37.66], [-6.02, 5.44, 36.82], [-6.01, -1.11, 35.95], [-4.04, 6.16, 35.08], [-4.05, -0.38, 34.26], [-6.01, 6.92, 33.36], [-7.97, 5.02, 32.48], [-4.04, 7.66, 31.66], [-4.04, 3.92, 44.42], [-2.07, 2.3, 43.68], [-4.04, 0.47, 42.86], [-4.04, 3.13, 41.92], [-2.07, 1.21, 41.1], [-2.07, 3.92, 40.24], [-4.04, 1.98, 39.39], [-4.04, 4.66, 38.52], [-2.07, 2.75, 37.66], [-4.04, 0.83, 36.81], [-4.04, 3.5, 35.99], [-2.05, 1.55, 35.08], [-2.1, 4.3, 34.27], [-4.05, 2.32, 33.48], [-5.99, 0.36, 32.57], [-2.03, 2.94, 31.93], [-2.07, -0.68, 44.42], [-0.09, 6.91, 43.68], [-2.07, 5.07, 42.86], [-2.07, 7.74, 41.92], [-0.09, 5.82, 41.1], [-0.09, 8.53, 40.24], [-2.07, 6.59, 39.39], [-2.07, 0.05, 38.52], [-0.09, 7.36, 37.66], [-2.07, 5.44, 36.81], [-2.06, 8.1, 35.93], [-0.1, 6.16, 35.08], [-0.07, 8.82, 34.18], [-2.07, 6.91, 33.35], [-4.08, 4.97, 32.39], [-0.03, 7.6, 31.63]], "relaxed_positions_A": [[-9.22, 0.0, 6.78], [-9.22, -2.63, 6.89], [-9.22, 2.63, 6.9], [-6.91, 2.3, 8.59], [-6.92, 6.9, 8.59], [-6.9, 4.6, 10.23], [-11.53, 4.6, 10.23], [-9.22, 0.0, 11.87], [-9.22, 4.61, 11.87], [-9.22, -2.3, 13.52], [-9.22, 2.3, 13.52], [-6.91, 2.3, 15.15], [-6.91, 6.91, 15.15], [-6.91, 4.61, 16.78], [-11.52, 4.61, 16.78], [-9.22, 0.0, 18.43], [-9.22, 4.61, 18.43], [-9.22, -2.3, 20.07], [-9.22, 2.3, 20.07], [-6.91, 2.3, 21.71], [-6.91, 6.91, 21.71], [-6.91, 4.61, 23.34], [-11.52, 4.61, 23.34], [-9.22, 0.0, 24.98], [-9.22, 4.61, 24.98], [-9.5, -2.3, 26.65], [-8.98, 2.34, 26.6], [-6.74, 2.25, 28.57], [-7.26, 6.78, 28.22], [-6.22, 4.81, 30.11], [-12.01, 4.09, 29.86], [-9.77, -2.93, 30.54], [-13.83, -4.61, 6.78], [-13.82, 1.98, 6.89], [-0.0, 2.63, 6.9], [-11.52, -2.31, 8.59], [-11.52, 2.3, 8.59], [-11.51, -0.01, 10.23], [-2.32, 4.6, 10.23], [0.0, 0.0, 11.87], [0.0, 4.61, 11.87], [0.0, 6.91, 13.52], [0.0, 2.3, 13.52], [-11.52, -2.3, 15.15], [-11.52, 2.3, 15.15], [-11.52, 0.0, 16.78], [-2.3, 4.61, 16.78], [0.0, 0.0, 18.43], [0.0, 4.61, 18.43], [0.0, 6.91, 20.07], [0.0, 2.3, 20.07], [-11.52, -2.3, 21.71], [-11.52, 2.3, 21.71], [-11.52, 0.0, 23.34], [-2.3, 4.61, 23.34], [0.0, 0.0, 24.98], [0.0, 4.61, 24.98], [-13.78, 2.3, 26.56], [-0.02, 2.33, 26.79], [-11.63, -1.64, 28.63], [-11.34, 1.66, 27.95], [-9.15, 1.09, 30.18], [-2.14, 5.02, 30.3], [-12.5, 0.6, 30.18], [-4.61, 4.61, 6.78], [-4.61, 1.98, 6.89], [-4.61, 7.24, 6.9], [-2.3, 6.91, 8.59], [-2.31, 2.3, 8.59], [-2.29, -0.01, 10.23], [-6.93, -0.01, 10.23], [-4.61, 4.61, 11.87], [-4.61, 0.0, 11.87], [-4.61, 2.3, 13.52], [-4.61, 6.91, 13.52], [-2.3, 6.91, 15.15], [-2.3, 2.3, 15.15], [-2.3, 0.0, 16.78], [-6.91, 0.0, 16.78], [-4.61, 4.61, 18.43], [-4.61, 0.0, 18.43], [-4.61, 2.3, 20.07], [-4.61, 6.91, 20.07], [-2.3, 6.91, 21.71], [-2.3, 2.3, 21.71], [-2.3, 0.0, 23.34], [-6.91, 0.0, 23.34], [-4.61, 4.61, 24.98], [-4.61, 0.0, 24.98], [-4.6, 2.3, 26.65], [-4.78, 6.87, 26.6], [-2.37, 6.76, 27.94], [-2.34, 2.42, 28.44], [-1.79, -0.44, 29.87], [-5.9, -0.54, 29.8], [-4.07, 1.86, 30.61], [-0.09, 3.92, 44.44], [-11.94, -2.31, 43.71], [-0.09, 0.46, 42.88], [-0.09, 3.13, 41.94], [-11.94, -3.4, 41.12], [-11.94, -0.69, 40.27], [-0.09, 1.98, 39.41], [-0.09, 4.66, 38.54], [-11.94, -1.86, 37.68], [-0.09, 0.81, 36.81], [-0.09, 3.49, 35.95], [-11.93, -3.06, 35.11], [-11.97, -0.33, 34.26], [-0.02, 2.27, 33.36], [-2.08, 0.31, 32.49], [-11.93, -1.52, 31.75], [-11.94, 3.92, 44.44], [-9.97, 2.3, 43.71], [-11.94, 0.46, 42.88], [-11.94, 3.13, 41.94], [-9.96, 1.21, 41.12], [-9.97, 3.92, 40.27], [-11.94, 1.98, 39.41], [-11.94, 4.66, 38.54], [-9.96, 2.75, 37.68], [-11.95, 0.82, 36.83], [-11.94, 3.5, 35.95], [-9.98, 1.58, 35.14], [-9.95, 4.3, 34.25], [-11.88, 2.31, 33.37], [-0.16, 4.95, 32.49], [-9.89, 3.22, 31.66], [-9.97, -0.69, 44.44], [-7.99, -2.31, 43.71], [-9.97, 5.07, 42.88], [-9.97, -1.48, 41.94], [-7.99, 5.82, 41.12], [-7.99, -0.69, 40.27], [-9.96, -2.63, 39.41], [-9.96, 0.05, 38.54], [-7.99, -1.86, 37.68], [-9.96, 5.43, 36.83], [-9.97, -1.1, 35.95], [-7.97, 6.2, 35.09], [-7.98, -0.31, 34.25], [-9.96, -2.27, 33.38], [-11.9, 4.95, 32.45], [-7.94, -1.45, 31.75], [-7.99, 3.92, 44.44], [-6.02, 2.3, 43.71], [-7.99, 0.46, 42.88], [-7.99, 3.13, 41.94], [-6.01, 1.21, 41.12], [-6.02, 3.92, 40.27], [-7.99, 1.98, 39.41], [-7.99, 4.66, 38.54], [-6.01, 2.75, 37.68], [-7.99, 0.82, 36.83], [-7.99, 3.52, 35.97], [-6.03, 1.59, 35.11], [-6.0, 4.34, 34.29], [-8.05, 2.34, 33.45], [-9.98, 0.38, 32.58], [-6.1, 2.99, 31.97], [-6.01, -0.69, 44.44], [-4.04, 6.91, 43.71], [-6.01, 5.07, 42.88], [-6.01, -1.48, 41.94], [-4.04, 5.82, 41.12], [-4.04, -0.69, 40.27], [-6.01, 6.59, 39.41], [-6.01, 0.05, 38.54], [-4.04, 7.35, 37.68], [-6.01, 5.44, 36.84], [-6.01, -1.1, 35.95], [-4.03, 6.18, 35.09], [-4.05, -0.34, 34.21], [-6.0, 6.93, 33.37], [-7.94, 5.02, 32.47], [-4.01, 7.66, 31.66], [-4.04, 3.92, 44.44], [-2.07, 2.3, 43.71], [-4.04, 0.46, 42.88], [-4.04, 3.13, 41.94], [-2.06, 1.21, 41.12], [-2.06, 3.92, 40.27], [-4.04, 1.98, 39.41], [-4.04, 4.66, 38.54], [-2.06, 2.75, 37.68], [-4.03, 0.82, 36.81], [-4.04, 3.51, 35.99], [-2.04, 1.56, 35.1], [-2.09, 4.31, 34.29], [-4.05, 2.33, 33.48], [-6.02, 0.37, 32.5], [-2.02, 2.97, 31.94], [-2.06, -0.69, 44.44], [-0.09, 6.91, 43.71], [-2.06, 5.07, 42.88], [-2.06, 7.73, 41.94], [-0.09, 5.82, 41.12], [-0.09, 8.52, 40.27], [-2.06, 6.59, 39.41], [-2.06, 0.05, 38.54], [-0.09, 7.35, 37.68], [-2.06, 5.43, 36.83], [-2.05, 8.12, 35.92], [-0.08, 6.17, 35.09], [-0.06, 8.83, 34.16], [-2.05, 6.92, 33.37], [-4.05, 4.99, 32.41], [-0.01, 7.54, 31.61]], "largest_force_eV_per_A": 0.06}, "notes_on_the_results": {"known_limit": "Against measurements of liquid metals on crystals with a gap, this method's works of separation did worse than predicting no change. They are those of ideal, clean faces, and can be many times the measured ones, above all on diamond, SiC and nitrides. ", "warnings": ["HgCdTe₂'s bare levels, and so the dipole, are those of its partly filled plane, and may be far from a real surface's. So may the line-up, where the crystals hardly bond.", "The Fermi level has reached r²SCAN's own conduction band, whose carriers hold it back, so the barriers are less sure. The edges are read just behind the relaxed atoms.", "A negative barrier's size isn't reliable, since the edges were corrected after the charge had settled, and the k-mesh misses the band's extremum. It means that there is little or no barrier, and that the other is about the gap.", "The joined cell has rearranged, moving an atom of Te in HgCdTe₂ by 2.6 Å, and another search could end elsewhere.", "The crystals have begun to react or mix, and the values include that. These atoms have lost at least half of their shortest bonds to their own crystal, and are bonded to the other: 1 Hg of HgCdTe₂ (from Te to Al).", "Alone, the slab of HgCdTe₂ has rearranged, moving an atom of Hg by 1.5 Å. Its bare levels are that slab's, and the work is measured against it."]}, "run_times": ["structure search with the learned potential PET-MAD and D3 (208 atoms): 496 s on 16 vCPUs (AMD EPYC).", "r²SCAN+rVV10 potentials and edges of a bulk crystal in our DFT code (4 atoms): 4 s on 16 vCPUs (AMD EPYC).", "HSE06 band edges of a bulk crystal in our DFT code (4 atoms): 8 s on 16 vCPUs (AMD EPYC).", "r²SCAN+rVV10 relaxation of a slab in our DFT code, 5 runs (96 to 208 atoms): 32 to 1,087 s each on 16 vCPUs (AMD EPYC, Intel Xeon).", "r²SCAN+rVV10 single point of a slab in our DFT code, 5 runs (96 to 208 atoms): 23 to 1,099 s each on 16 vCPUs (AMD EPYC, Intel Xeon)."]}